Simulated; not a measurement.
{"reaction": "RuCp2 + HBr → RuCpBr + CpH", "what": "Protolysis in the gas: the Br of HBr takes the place of Cp on Ru, and that leaves with its H.", "abbreviations": {"CpH": "cyclopentadiene, C5H6", "Cp": "cyclopentadienyl, C5H5"}, "about": "One reaction of two uncharged molecules in the gas. The first is a precursor for atomic layer or chemical vapour deposition, a fragment of one or the product of its earlier exchanges, and the other a co-reactant, etchant, by-product or radical that it may meet. Such reactions run where doses overlap, and are only analogues of those on a surface. The reaction was listed by rule, so the same pair may react faster in another way, and its molecules may never have been made. Each is taken as a monomer, though some, such as BH3 and many of Al's, dimerise. Formulas show which atoms are joined, and no multiple bonds.", "method": {"program": "PySCF 2.15.1, in Gaussian basis sets with density fitting. Elements beyond Kr have scalar-relativistic core potentials, and lighter ones no relativity.", "search": "The learned potential OrbMol-v2 searched each molecule's shapes, conformers and spins. It sought the path from random guesses with the bonds half made, and by drawing the free molecules together, and followed each saddle down on both sides. Isomers of one complex are taken to interconvert freely.", "structures": "The lowest few forms of each molecule and the lowest path's saddles were relaxed in ωB97X-D3(BJ), in def2-TZVP with def2-SVP on C and H. So were that path's intermediates, and the reactants' complex and the deepest one where the potential binds them by over 34 kJ/mol, in one whole spin. That functional also gave the harmonic vibrations (by finite differences), the dipoles, the Mayer bond orders and the Hirshfeld charges, whose free atoms are spherical, spin-restricted Hartree–Fock ones.", "energies": "Single points on those structures in def2-TZVPD, with no counterpoise correction. ωB97M-V is the main method, and each molecule has the spin that is lowest in it. Open shells are unrestricted, and so is a singlet saddle, pair's complex or molecule with a partly filled d shell, where ωB97X-D3(BJ) finds that lower. Those states were tested for stability only in that functional, from which the others start. The d⁰ molecules of Cr, Ru and Os were tested too, unless a doubt says otherwise, but are taken as open shells only where all four functionals prefer that by 8 kJ/mol or more, since exact exchange favours it. Other singlet molecules are restricted and untested. r²SCAN has no exact exchange, and usually puts barriers too low. Spin–orbit coupling is left out, but for the levels of free O, OH and halogen atoms, which are from separate first-order PBE0 runs in our DFT code.", "thermal_terms": "Ideal gases at 1 bar, of rigid rotors with unscaled harmonic vibrations, each in one conformer. The entropy of modes under about 100 cm⁻¹ is damped by Grimme's formula. All the methods share these terms.", "rates": "Transition-state theory from the free reactants over each saddle, with Eckart's tunnelling. That is in series with their meeting, as hard spheres 5 Å across, and with the products' parting, by detailed balance with such a meeting (or for a single product, with its falling apart at kT/h). They're forward rates, in the limit of high pressure, with any complex in a steady state. An error of 10 kJ/mol changes one eightfold at 300 °C. The shared entropies' error can be tenfold too, and isn't in the spread."}, "known_errors": ["Against measurements on small molecules, ωB97M-V missed three of our five marks. Its reaction enthalpies are off by 7 kJ/mol on average (8%) in 27 cases with no transition metal, which passed, and by 20 (24%) in 14 with one, which missed. Its 16 rates of abstraction are off threefold on average, which passed. Its 12 other rates are off twentyfold, and their changes between like cases by 106%, which missed. The worst are its only two of transition metals: Ti(NMe2)4 with NH3 is ten million times too slow, for no known reason, and Fe(CO)4 with H2, which changes spin, 20,000 times too fast. Its 20 activation energies are off by 7 kJ/mol (42%), which missed. In that order CCSD(T), which lacks that Ti case, is off by 6%, 16%, elevenfold, eightfold and 21%. Four more cases have no calculated rate. Nearly all the rates are of silanes and germanes, and none is of Mo, W, Ru, Rh or Ir, nor of an exchange between centres, a silylation, an addition to an oxo or a transfer of O.", "In 47 random cases with a rate, most of them small, a separate search from other random starts gave one over ten times higher in 1 (2%), by 300,000 times, and over ten times lower in 2.", "DFT refines only the potential's lowest saddle for a stage, unless that fails. "], "molecules": {"RuCp2": {"spin": "singlet", "reacting_bonds": ["Ru–C 2.17 Å, order 0.49; summed over that group's 5 donor atoms, 2.44"], "charges_e": ["Ru +0.30"], "dipole_D": 0.0, "symmetry_number": 10}, "HBr": {"spin": "singlet", "reacting_bonds": ["H–Br 1.42 Å, order 0.99"], "dipole_D": 0.95, "symmetry_number": 1}, "RuCpBr": {"spin": "singlet", "reacting_bonds": ["Ru–Br 2.38 Å, order 0.90"], "charges_e": ["Ru +0.30"], "dipole_D": 4.67, "symmetry_number": 1}, "CpH": {"spin": "singlet", "reacting_bonds": ["H–C 1.11 Å, order 0.92"], "dipole_D": 0.49, "symmetry_number": 2}}, "reaction_enthalpy_at_298_K_kJ_mol": {"ωB97M-V": 181.5, "PW6B95-D3(BJ)": 180.1, "PBE0-D3(BJ)": 178.1, "r²SCAN-D4": 172.9, "range": "8.6 kJ/mol, 5% of their mean size", "signs": "agree"}, "of_which_zero_point_kJ_mol": 6.4, "reaction_entropy_at_298_K_J_mol_K": 80.0, "ωB97M-V_reaction_free_energy_at_1_bar_kJ_mol": {"100 °C": 151.9, "200 °C": 144.6, "300 °C": 137.5, "400 °C": 130.7}, "paths": [{"whole_spin": "singlet", "tries": 208, "path": "The lowest found. A lower one may exist.", "stages": [{"saddle_between": "the reactants' complex and the products' complex, by descents on the potential, whose saddle is like this one", "imaginary_mode_cm-1": "364i", "enthalpy_over_the_free_reactants_at_298_K_kJ_mol": {"ωB97M-V": 135.0, "PW6B95-D3(BJ)": 125.7, "PBE0-D3(BJ)": 121.2, "r²SCAN-D4": 109.4, "range": "25.6 kJ/mol, 21% of their mean size", "signs": "agree"}, "of_which_zero_point_kJ_mol": 9.1, "entropy_at_298_K_J_mol_K": -125.4, "parting": ["Ru–C 2.19 Å, order 0.47; summed over that group's 5 donor atoms, 2.13", "H–Br 2.22 Å, order 0.18"], "forming": ["Ru–Br 3.43 Å, order 0.21", "H–C 1.15 Å, order 0.76"], "charge_on_the_first_reactants_atoms_e": 0.55, "structure_Å": "Ru 0.00 0.00 0.00; C -1.37 -0.85 -1.49; H -1.47 -1.92 -1.62; C -2.12 -0.05 -0.54; H -2.88 -0.44 0.15; C -1.68 1.27 -0.63; H -2.06 2.11 -0.03; C -0.71 1.42 -1.76; H -0.95 2.14 -2.56; C -0.47 -0.01 -2.15; H 0.24 -0.32 -2.92; C 0.07 -0.36 2.15; H -0.70 -0.01 2.84; C 1.23 0.36 1.77; H 1.52 1.36 2.07; C 1.97 -0.45 0.82; H 2.89 -0.13 0.33; C 1.26 -1.66 0.62; H 1.55 -2.47 -0.04; C 0.05 -1.59 1.40; H -0.71 -2.36 1.47; Br 2.18 2.60 -0.49; H 0.27 1.86 -1.34"}], "lowest_complexes_found": [{"what": "the products' complex", "enthalpy_over_the_free_reactants_at_298_K_kJ_mol": {"ωB97M-V": 34.5, "PW6B95-D3(BJ)": 32.0, "PBE0-D3(BJ)": 23.3, "r²SCAN-D4": 14.0, "range": "20.5 kJ/mol, 79% of their mean size", "signs": "agree"}, "entropy_at_298_K_J_mol_K": -130.6, "parting": ["Ru–C 2.13 Å, order 0.55; summed over that group's 5 donor atoms, 2.38", "H–Br 2.56 Å, order 0.00"], "forming": ["Ru–Br 2.54 Å, order 0.75", "H–C 1.09 Å, order 0.94"], "charge_on_the_first_reactants_atoms_e": 0.29}]}], "rates": {"°C": [100, 200, 300, 400], "log10_rate_constant_cm3_per_molecule_and_s": {"ωB97M-V": [-32.0, -27.8, -25.1, -23.2], "PW6B95-D3(BJ)": [-30.9, -26.8, -24.3, -22.5], "PBE0-D3(BJ)": [-30.5, -26.3, -23.9, -22.2], "r²SCAN-D4": [-29.6, -25.1, -22.8, -21.3], "range": [2.4, 2.7, 2.3, 1.9]}, "ωB97M-V_log10_chance_per_collision": [-22.4, -18.3, -15.7, -13.8], "ωB97M-V_limited_at_300_°C_by": "a saddle", "ωB97M-V_tunnelling_factor_at_the_highest_saddle": [1.0, 1.0, 1.0, 1.0]}, "run_times": ["search over shapes, conformers and spins, with the learned potential OrbMol-v2, 4 runs (2 to 21 atoms): 14 to 160 s each on 4 vCPUs (AMD EPYC, Intel Xeon).", "ωB97X-D3(BJ) relaxations and vibrations, and single points in four functionals, in PySCF, 2 runs (12 to 21 atoms): 1,878 to 2,159 s each on 8 vCPUs (AMD EPYC).", "ωB97X-D3(BJ) relaxations and vibrations, and single points in four functionals, in PySCF, 2 runs (2 to 11 atoms): 10 to 154 s each on 4 vCPUs (AMD EPYC).", "search for a reaction's path, with the learned potential OrbMol-v2, 2 runs (23 atoms): 1,103 to 1,474 s each on 16 vCPUs (AMD EPYC).", "ωB97X-D3(BJ) saddle search and vibrations, and single points in four functionals, in PySCF (23 atoms): 3,508 s on 8 vCPUs (Intel Xeon).", "ωB97X-D3(BJ) relaxation of a complex, its vibrations, and single points in four functionals, in PySCF (23 atoms): 4,227 s on 8 vCPUs (AMD EPYC)."]}